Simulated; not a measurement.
{"series": "Adsorption of the compounds SiX4 on a free monolayer of h-BN", "what_changes": "the ligands", "about": "These values are gathered from the members' own records, and the series may have further members that aren't given here. A pair of members is compared in the methods that have both. The methods disagree on it if two put it in opposite orders, each by more than any stated margin, and it's otherwise too close to tell if one is within that margin. Signs are counted likewise. A percentage is null where the mean size is within the margin. Agreement between methods doesn't show that they're right.", "quantities": [{"quantity": "adsorption energy, in eV", "methods_and_checks": ["Plane-wave PAW DFT, with one adsorbate in a periodic slab's cell. A learned potential proposed the poses, r²SCAN+rVV10 relaxed the best, and the other functionals took its lowest structure, which they relaxed again on metals and left as it was elsewhere, so another form may be lower in them. Each value is for the lowest structure found in which the adsorbate stays whole, counted from the clean slab and the free adsorbate, and is negative for binding. A member that reacted in every start, or in effect in its lowest structure, is missing. Reactions weren't searched for and no barrier was calculated, so a member with no remark on a lower product may be only metastable too. Members can also differ in their cell, as each one's coverage shows, and unlike surfaces in their slab's thickness and in how fully they're ended."], "members": [{"member": "SiF4", "note": "0.7 per nm²; no bond to the surface; its class is unchecked against measurements", "r²SCAN+rVV10": -0.26, "rev-vdW-DF2": -0.19, "RPBE-D3": -0.19, "HSE06-D3": -0.23, "ωB97M-V": -0.26}, {"member": "SiCl4", "note": "0.7 per nm²; no bond to the surface; its class is unchecked against measurements", "r²SCAN+rVV10": -0.36, "rev-vdW-DF2": -0.35, "RPBE-D3": -0.34, "HSE06-D3": -0.44, "ωB97M-V": -0.43}, {"member": "SiMe4", "note": "0.7 per nm²; no bond to the surface; its class is unchecked against measurements", "r²SCAN+rVV10": -0.31, "rev-vdW-DF2": -0.31, "RPBE-D3": -0.35, "HSE06-D3": -0.38, "ωB97M-V": -0.37}, {"member": "Si(OEt)4", "note": "0.7 per nm²; no bond to the surface; its class is unchecked against measurements", "r²SCAN+rVV10": -0.71, "rev-vdW-DF2": -0.66, "RPBE-D3": -0.68, "HSE06-D3": -0.74, "ωB97M-V": -0.85}], "agreement": {"margin": 0.05, "all methods": {"on_each_member's_sign": {"agree": 4, "disagree": 0}, "on_each_pair's_order": {"agree": 4, "disagree": 0, "too_close_to_tell": 2}}, "rev-vdW-DF2 against r²SCAN+rVV10": {"on_each_member's_sign": {"agree": 4, "disagree": 0}, "on_each_pair's_order": {"agree": 4, "disagree": 0, "too_close_to_tell": 2}, "mean_difference": 0.0325, "mean_absolute_difference_as_percent_of_the_mean_size": 7.9, "mean_absolute_difference_in_changes_between_members_as_percent_of_their_mean_size": 17.9}, "RPBE-D3 against r²SCAN+rVV10": {"on_each_member's_sign": {"agree": 4, "disagree": 0}, "on_each_pair's_order": {"agree": 4, "disagree": 0, "too_close_to_tell": 2}, "mean_difference": 0.02, "mean_absolute_difference_as_percent_of_the_mean_size": 9.8, "mean_absolute_difference_in_changes_between_members_as_percent_of_their_mean_size": 24.3}, "HSE06-D3 against r²SCAN+rVV10": {"on_each_member's_sign": {"agree": 4, "disagree": 0}, "on_each_pair's_order": {"agree": 4, "disagree": 0, "too_close_to_tell": 2}, "mean_difference": -0.0375, "mean_absolute_difference_as_percent_of_the_mean_size": 12.8, "mean_absolute_difference_in_changes_between_members_as_percent_of_their_mean_size": 26.4}, "ωB97M-V against r²SCAN+rVV10": {"on_each_member's_sign": {"agree": 4, "disagree": 0}, "on_each_pair's_order": {"agree": 4, "disagree": 0, "too_close_to_tell": 2}, "mean_difference": -0.0675, "mean_absolute_difference_as_percent_of_the_mean_size": 16.5, "mean_absolute_difference_in_changes_between_members_as_percent_of_their_mean_size": 30.7}}}]}